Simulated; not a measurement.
{"formula": "LiRa4Sb3O12", "space_group": "Im-3m", "property": "effective masses", "method": {"name": "r²SCAN without spin–orbit coupling or phonons, as the bare bands' conductivity masses, averaged over each edge's carriers at 300 K", "program": "The DFT code and BoltzTraP2 26.3.1"}, "notes": ["The distance to the next band is the least at one k-point, among the states within 0.1 eV of the edge.", "The calculated cell is nearly 4 copies of a smaller one. That folds the bands, so the next band can be the same one, brought from another wavevector.", "The remaining notes are on the crystal's structure and ground state.", "Nearly all the compounds of Ra from which the hull is built are copies of like elements' compounds, so a missing competing phase is likelier than usual.", "The gap in r²SCAN is typically 20 to 30% too narrow, by our tests."], "caution": "Some of these results are doubtful; see the notes after them.", "values": {"electron_mass_mₑ": 0.37, "electron_density_of_states_mass_mₑ": 0.36, "effective_density_of_conduction_states_at_300_K_per_cm3": 5.3e+18, "distance_to_the_next_conduction_band_eV": 3.74, "hole_mass_mₑ": 3.2, "hole_density_of_states_mass_mₑ": 10, "effective_density_of_valence_states_at_300_K_per_cm3": 8.2e+20, "distance_to_the_next_valence_band_eV": 0.0}, "structure": {"cell": {"a": 8.372}, "sites": [["Li", "2a", 0, 0, 0], ["Ra", "8c", 0.25, 0.25, 0.25], ["Sb", "6b", 0, 0.5, 0.5], ["O", "12d", 0.25, 0, 0.5], ["O", "12e", 0.2724, 0, 0]], "relaxed_in": "r²SCAN", "starting_structure": "a guess, made by putting other elements into another crystal's structure, with its cell estimated from like compounds, by learned potentials and a fit to DFT's volumes"}, "ground_state": {"method": "r²SCAN", "program": "dft", "energy_above_hull_meV_per_atom": 0, "magnetic_order": "none"}, "notes_on_the_results": {"notes": ["Three bands meet at the valence top, to within 5 meV."], "on_the_method": {"known_error": "We have no test on bands as narrow as its holes', whose masses depend strongly on the functional, and whose real carriers often hop as small polarons, while in our tests the electrons' masses of 12 semiconductors were 8% off HSE06's."}}, "run_times": {"this_property": ["r²SCAN single point with band energies, 2 runs (20 atoms, 32 k-points): 22 s (bands at 16 k-points) and 29 s (bands at 18 k-points) on 4 vCPUs (Intel Xeon).", "r²SCAN single point with band energies, 4 runs (20 atoms, 32 k-points): from 26 s (bands at 84 k-points) to 81 s (bands at 320 k-points) on 16 vCPUs (Intel Xeon), summing to 3.4 min.", "BoltzTraP2, band interpolation and Boltzmann transport (20 atoms, 8 bands, 324 irreducible k-points): 9 s on 4 vCPUs (AMD EPYC).", "Together these used 58 vCPU-minutes."]}}